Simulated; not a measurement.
{"series": "Selective deposition: Ru(C₆H₆)(chd) [(benzene)(1,3-cyclohexadiene)ruthenium] on a layer of SiMe₂(NMe₂)₂ [bis(dimethylamino)dimethylsilane] on each surface", "what_changes": "the surface", "about": "These values are gathered from the members' own records, and the series may have further members that aren't given here. A pair of members is compared in the methods that have both. The methods disagree on it if two put it in opposite orders, each by more than any stated margin, and it's otherwise too close to tell if one is within that margin. Signs are counted likewise. A percentage is null where the mean size is within the margin. Agreement between methods doesn't show that they're right.", "quantities": [{"quantity": "the whole precursor's adsorption energy on the full layer, in eV", "methods_and_checks": ["Plane-wave PAW DFT on slabs in the DFT code. Learned potentials proposed the structures, r²SCAN+rVV10 converged them, and any other method is a single point on those. Energies have no zero-point terms. Each member has the fastest of its searched reactions, by transition-state theory at 250 °C and 10 Pa, so the sort can change along the series. A product can fall back until its by-product leaves, or until a further step uses it up, which is assumed to take a second. An H atom that splits off an arriving molecule on a metal is assumed not to return. The layer is one packing in a small periodic cell, on an ideal slab, and a missing molecule repeats in every cell. A real layer has a range of gaps, and boundaries and dirt, and can spread aside to make room. A co-reactant can also change it, as by hydrolysing a silane's remaining ligands. So these numbers don't say whether a real film grows. No barrier in a layer has been checked against a measurement. Forty cases on layers were searched again, from another seed and with twice the effort. In r²SCAN+rVV10, 76 bound states moved by 0.06 eV on average (5% of the binding), and three were lower by 0.2 to 0.9 eV. 126 reactions' tops moved by 0.15 eV (13% of their mean distance from the gas's level): 12 were lower by 0.2 to 1.3 eV, and 14 higher by 0.2 to 1.0. So the fastest rate at 250 °C moved over a hundredfold on 17 of 75 faces. Both searches share their potentials and their rules for sites, and can miss the same path. These are calculated steps on ideal slabs, and no forecast of whether or where a film grows, even where the methods agree. A rule that we built on such steps called 22 of 50 published cases of selective deposition rightly (44%), where always saying “no selectivity” gets 25."], "members": [{"member": "amorphous SiO₂ with 4.1 OH per nm²", "r²SCAN+rVV10": -0.77, "rev-vdW-DF2": -0.69, "optB88-vdW": -1.03, "HSE06-D3(BJ)": -0.79, "ωB97M-V": -0.94}, {"member": "bare Ru(0001)", "r²SCAN+rVV10": -0.78, "rev-vdW-DF2": -0.65, "optB88-vdW": -0.9}, {"member": "methylated amorphous SiO₂ (a model of SiOCH), with 2.8 Si–CH₃ and 1.4 OH per nm²", "r²SCAN+rVV10": -0.67, "rev-vdW-DF2": -0.61, "optB88-vdW": -0.89, "HSE06-D3(BJ)": -0.77, "ωB97M-V": -0.77}]}, {"quantity": "the energy of the fastest reaction's top on the full layer, from the reactants, in eV"}, {"quantity": "the whole precursor's adsorption energy on the layer with one molecule missing, in eV", "methods_and_checks": ["Plane-wave PAW DFT on slabs in the DFT code. Learned potentials proposed the structures, r²SCAN+rVV10 converged them, and any other method is a single point on those. Energies have no zero-point terms. Each member has the fastest of its searched reactions, by transition-state theory at 250 °C and 10 Pa, so the sort can change along the series. A product can fall back until its by-product leaves, or until a further step uses it up, which is assumed to take a second. An H atom that splits off an arriving molecule on a metal is assumed not to return. The layer is one packing in a small periodic cell, on an ideal slab, and a missing molecule repeats in every cell. A real layer has a range of gaps, and boundaries and dirt, and can spread aside to make room. A co-reactant can also change it, as by hydrolysing a silane's remaining ligands. So these numbers don't say whether a real film grows. No barrier in a layer has been checked against a measurement. Forty cases on layers were searched again, from another seed and with twice the effort. In r²SCAN+rVV10, 76 bound states moved by 0.06 eV on average (5% of the binding), and three were lower by 0.2 to 0.9 eV. 126 reactions' tops moved by 0.15 eV (13% of their mean distance from the gas's level): 12 were lower by 0.2 to 1.3 eV, and 14 higher by 0.2 to 1.0. So the fastest rate at 250 °C moved over a hundredfold on 17 of 75 faces. Both searches share their potentials and their rules for sites, and can miss the same path. These are calculated steps on ideal slabs, and no forecast of whether or where a film grows, even where the methods agree. A rule that we built on such steps called 22 of 50 published cases of selective deposition rightly (44%), where always saying “no selectivity” gets 25."], "members": [{"member": "amorphous SiO₂ with 4.1 OH per nm²", "r²SCAN+rVV10": -0.79, "rev-vdW-DF2": -0.72, "optB88-vdW": -1.09, "HSE06-D3(BJ)": -0.9, "ωB97M-V": -0.94}, {"member": "bare Ru(0001)", "r²SCAN+rVV10": -2.06, "rev-vdW-DF2": -1.63, "optB88-vdW": -1.68}]}, {"quantity": "the energy of the fastest reaction's top on the layer with one molecule missing, from the reactants, in eV"}]}